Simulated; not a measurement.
{"series": "C in elemental metals, between the sites", "what_changes": "the host", "about": "These values are gathered from the members' own records, and the series may have further members that aren't given here. A pair of members is compared in the methods that have both. The methods disagree on it if two put it in opposite orders, each by more than any stated margin, and it's otherwise too close to tell if one is within that margin. Signs are counted likewise. A percentage is null where the mean size is within the margin. Agreement between methods doesn't show that they're right.", "quantities": [{"quantity": "the static solution energy from the guest's element, in eV", "methods_and_checks": [{"for": ["Ti", "V", "Cu", "Zr", "Nb", "Mo", "Ru", "Rh", "Pd", "Ag", "Hf", "Ta", "β-Ta", "W", "β-W", "Re", "Os", "Ir", "Pt", "Au"], "about": "The guest's element is taken as diamond, which is not its standard state. Calculated in VASP, in an ideal crystal, at r²SCAN's structures, which began from learned potentials' searches. The other methods are single points. A check against measurements of B, C, N or O in metals missed our marks for the heats of solution."}, {"for": ["Fe", "Co", "fcc Co", "Ni"], "about": "The guest's element is taken as diamond, which is not its standard state. Calculated in VASP, in an ideal crystal, at RPBE's structures, which began from learned potentials' searches. The other methods are single points. A check against measurements of B, C, N or O in metals missed our marks for the heats of solution."}], "members": [{"member": "Ti", "r²SCAN": -1.95, "r²SCAN+rVV10": -1.94, "PBEsol": -1.64, "RPBE": -1.69}, {"member": "V", "note": "Its own record lists a doubt.", "r²SCAN": -1.25, "r²SCAN+rVV10": -1.24, "PBEsol": -1.04, "RPBE": -1.03}, {"member": "Fe", "RPBE": 0.51, "r²SCAN": 0.49, "PBEsol": 0.82}, {"member": "Co", "RPBE": 0.74, "r²SCAN": 1.15, "PBEsol": 0.66}, {"member": "fcc Co", "RPBE": 0.52, "r²SCAN": 1.58, "PBEsol": 0.24}, {"member": "Ni", "RPBE": 0.62, "r²SCAN": 1.09, "PBEsol": 0.59}, {"member": "Cu", "r²SCAN": 2.59, "r²SCAN+rVV10": 2.66, "PBEsol": 2.63, "RPBE": 2.54}, {"member": "Zr", "r²SCAN": -1.98, "r²SCAN+rVV10": -1.96, "PBEsol": -1.69, "RPBE": -1.77}, {"member": "Nb", "r²SCAN": -1.09, "r²SCAN+rVV10": -1.06, "PBEsol": -0.83, "RPBE": -0.92}, {"member": "Mo", "r²SCAN": 1.42, "r²SCAN+rVV10": 1.46, "PBEsol": 1.33, "RPBE": 1.26}, {"member": "Ru", "r²SCAN": 1.64, "r²SCAN+rVV10": 1.68, "PBEsol": 1.59, "RPBE": 1.44}, {"member": "Rh", "r²SCAN": 0.98, "r²SCAN+rVV10": 1.03, "PBEsol": 0.96, "RPBE": 0.77}, {"member": "Pd", "note": "Its own record lists a doubt.", "r²SCAN": 0.39, "r²SCAN+rVV10": 0.42, "PBEsol": 0.36, "RPBE": 0.39}, {"member": "Ag", "r²SCAN": 4.12, "r²SCAN+rVV10": 4.1, "PBEsol": 3.8, "RPBE": 4.01}, {"member": "Hf", "r²SCAN": -2.16, "r²SCAN+rVV10": -2.15, "PBEsol": -1.8, "RPBE": -1.88}, {"member": "Ta", "r²SCAN": -1.25, "r²SCAN+rVV10": -1.24, "PBEsol": -0.9, "RPBE": -1.08}, {"member": "β-Ta", "r²SCAN": -0.87, "r²SCAN+rVV10": -0.87, "PBEsol": -0.73, "RPBE": -0.73}, {"member": "W", "r²SCAN": 2.02, "r²SCAN+rVV10": 2.06, "PBEsol": 1.99, "RPBE": 1.86}, {"member": "β-W", "r²SCAN": 1.92, "r²SCAN+rVV10": 1.94, "PBEsol": 1.8, "RPBE": 1.76}, {"member": "Re", "r²SCAN": 0.14, "r²SCAN+rVV10": 0.15, "PBEsol": 0.19, "RPBE": 0.17}, {"member": "Os", "r²SCAN": 3.18, "r²SCAN+rVV10": 3.21, "PBEsol": 3.07, "RPBE": 2.92}, {"member": "Ir", "r²SCAN": 2.76, "r²SCAN+rVV10": 2.82, "PBEsol": 2.73, "RPBE": 2.46}, {"member": "Pt", "note": "Its own record lists a doubt.", "r²SCAN": 1.61, "r²SCAN+rVV10": 1.7, "PBEsol": 1.91, "RPBE": 1.51}, {"member": "Au", "r²SCAN": 4.3, "r²SCAN+rVV10": 4.32, "PBEsol": 4.12, "RPBE": 4.09}], "agreement": {"margin": 0.03, "all methods": {"on_each_member's_sign": {"agree": 24, "disagree": 0}, "on_each_pair's_order": {"agree": 260, "disagree": 13, "too_close_to_tell": 3}}, "PBEsol against r²SCAN": {"on_each_member's_sign": {"agree": 24, "disagree": 0}, "on_each_pair's_order": {"agree": 261, "disagree": 11, "too_close_to_tell": 4}, "mean_difference": -0.0279, "mean_absolute_difference_as_percent_of_the_mean_size": 14.2, "mean_absolute_difference_in_changes_between_members_as_percent_of_their_mean_size": 17.4}, "RPBE against r²SCAN": {"on_each_member's_sign": {"agree": 24, "disagree": 0}, "on_each_pair's_order": {"agree": 264, "disagree": 6, "too_close_to_tell": 6}, "mean_difference": -0.0983, "mean_absolute_difference_as_percent_of_the_mean_size": 12.8, "mean_absolute_difference_in_changes_between_members_as_percent_of_their_mean_size": 14.4}, "r²SCAN+rVV10 against r²SCAN": {"on_each_member's_sign": {"agree": 20, "disagree": 0}, "on_each_pair's_order": {"agree": 187, "disagree": 0, "too_close_to_tell": 3}, "mean_difference": 0.0285, "mean_absolute_difference_as_percent_of_the_mean_size": 1.6, "mean_absolute_difference_in_changes_between_members_as_percent_of_their_mean_size": 1.2}}}, {"quantity": "the static migration barrier in the easiest direction, in eV", "methods_and_checks": [{"for": ["Ti", "V", "Cu", "Zr", "Nb", "Mo", "Ru", "Rh", "Pd", "Ag", "Hf", "Ta", "β-Ta", "W", "β-W", "Re", "Os", "Ir", "Pt", "Au"], "about": "Calculated in VASP, in an ideal crystal, at r²SCAN's structures, which began from learned potentials' searches. The other methods are single points. A check against measurements of B, C, N or O in metals missed our marks for the diffusivities."}, {"for": ["Fe", "Co", "fcc Co", "Ni"], "about": "Calculated in VASP, in an ideal crystal, at RPBE's structures, which began from learned potentials' searches. The other methods are single points. A check against measurements of B, C, N or O in metals missed our marks for the diffusivities."}], "members": [{"member": "Ti", "r²SCAN": 1.98, "r²SCAN+rVV10": 1.99, "PBEsol": 1.74, "RPBE": 1.85}, {"member": "V", "note": "Its own record lists a doubt.", "r²SCAN": 1.13, "r²SCAN+rVV10": 1.13, "PBEsol": 1.15, "RPBE": 1.14}, {"member": "Fe", "RPBE": 0.9, "r²SCAN": 1.01, "PBEsol": 0.82}, {"member": "Co", "RPBE": 1.28, "r²SCAN": 1.23, "PBEsol": 1.42}, {"member": "fcc Co", "RPBE": 1.79, "r²SCAN": 1.65, "PBEsol": 2.0}, {"member": "Ni", "RPBE": 1.61, "r²SCAN": 1.69, "PBEsol": 1.79}, {"member": "Cu", "r²SCAN": 1.16, "r²SCAN+rVV10": 1.19, "PBEsol": 1.21, "RPBE": 1.05}, {"member": "Zr", "r²SCAN": 2.27, "r²SCAN+rVV10": 2.26, "PBEsol": 1.99, "RPBE": 2.15}, {"member": "Nb", "r²SCAN": 1.38, "r²SCAN+rVV10": 1.39, "PBEsol": 1.44, "RPBE": 1.34}, {"member": "Mo", "r²SCAN": 1.34, "r²SCAN+rVV10": 1.35, "PBEsol": 1.38, "RPBE": 1.28}, {"member": "Ru", "r²SCAN": 1.46, "r²SCAN+rVV10": 1.48, "PBEsol": 1.58, "RPBE": 1.41}, {"member": "Rh", "r²SCAN": 1.63, "r²SCAN+rVV10": 1.68, "PBEsol": 1.85, "RPBE": 1.58}, {"member": "Pd", "note": "Its own record lists a doubt.", "r²SCAN": 1.24, "r²SCAN+rVV10": 1.26, "PBEsol": 1.37, "RPBE": 1.16}, {"member": "Ag", "r²SCAN": 0.87, "r²SCAN+rVV10": 0.88, "PBEsol": 0.9, "RPBE": 0.82}, {"member": "Hf", "r²SCAN": 2.9, "r²SCAN+rVV10": 2.91, "PBEsol": 2.67, "RPBE": 2.73}, {"member": "Ta", "r²SCAN": 1.55, "r²SCAN+rVV10": 1.56, "PBEsol": 1.56, "RPBE": 1.48}, {"member": "β-Ta", "r²SCAN": 1.07, "r²SCAN+rVV10": 1.08, "PBEsol": 1.05, "RPBE": 0.98}, {"member": "W", "r²SCAN": 1.62, "r²SCAN+rVV10": 1.64, "PBEsol": 1.53, "RPBE": 1.47}, {"member": "β-W", "r²SCAN": 0.81, "r²SCAN+rVV10": 0.82, "PBEsol": 0.8, "RPBE": 0.76}, {"member": "Re", "r²SCAN": 2.47, "r²SCAN+rVV10": 2.52, "PBEsol": 2.6, "RPBE": 2.39}, {"member": "Os", "r²SCAN": 1.38, "r²SCAN+rVV10": 1.41, "PBEsol": 1.53, "RPBE": 1.35}, {"member": "Ir", "r²SCAN": 1.55, "r²SCAN+rVV10": 1.58, "PBEsol": 1.69, "RPBE": 1.5}, {"member": "Pt", "note": "Its own record lists a doubt.", "r²SCAN": 1.16, "r²SCAN+rVV10": 1.16, "PBEsol": 1.08, "RPBE": 1.03}, {"member": "Au", "r²SCAN": 0.57, "r²SCAN+rVV10": 0.56, "PBEsol": 0.59, "RPBE": 0.52}], "agreement": {"margin": 0.03, "all methods": {"on_each_member's_sign": {"agree": 24, "disagree": 0}, "on_each_pair's_order": {"agree": 248, "disagree": 10, "too_close_to_tell": 18}}, "PBEsol against r²SCAN": {"on_each_member's_sign": {"agree": 24, "disagree": 0}, "on_each_pair's_order": {"agree": 249, "disagree": 9, "too_close_to_tell": 18}, "mean_difference": 0.0258, "mean_absolute_difference_as_percent_of_the_mean_size": 8.3, "mean_absolute_difference_in_changes_between_members_as_percent_of_their_mean_size": 29.7}, "RPBE against r²SCAN": {"on_each_member's_sign": {"agree": 24, "disagree": 0}, "on_each_pair's_order": {"agree": 261, "disagree": 1, "too_close_to_tell": 14}, "mean_difference": -0.0646, "mean_absolute_difference_as_percent_of_the_mean_size": 5.6, "mean_absolute_difference_in_changes_between_members_as_percent_of_their_mean_size": 11.9}, "r²SCAN+rVV10 against r²SCAN": {"on_each_member's_sign": {"agree": 20, "disagree": 0}, "on_each_pair's_order": {"agree": 184, "disagree": 0, "too_close_to_tell": 6}, "mean_difference": 0.0155, "mean_absolute_difference_as_percent_of_the_mean_size": 1.2, "mean_absolute_difference_in_changes_between_members_as_percent_of_their_mean_size": 2.9}}}, {"quantity": "log₁₀ of a lone interstitial's diffusivity in m²/s, in the fastest direction at 400 °C, by transition-state theory with the guest's own vibrations", "methods_and_checks": [{"for": ["Ti", "V", "Cu", "Zr", "Nb", "Mo", "Ru", "Rh", "Pd", "Ag", "Hf", "Ta", "β-Ta", "W", "β-W", "Re", "Os", "Ir", "Pt", "Au"], "about": "Calculated in VASP, in an ideal crystal, at r²SCAN's structures, which began from learned potentials' searches. The other methods are single points. A check against measurements of B, C, N or O in metals missed our marks for the diffusivities."}, {"for": ["Fe", "Co", "fcc Co", "Ni"], "about": "Calculated in VASP, in an ideal crystal, at RPBE's structures, which began from learned potentials' searches. The other methods are single points. A check against measurements of B, C, N or O in metals missed our marks for the diffusivities."}], "members": [{"member": "Ti", "r²SCAN": -20.7, "r²SCAN+rVV10": -20.8, "PBEsol": -18.9, "RPBE": -19.7}, {"member": "V", "note": "Its own record lists a doubt.", "r²SCAN": -15.0, "r²SCAN+rVV10": -15.0, "PBEsol": -15.2, "RPBE": -15.1}, {"member": "Fe", "RPBE": -13.4, "r²SCAN": -14.3, "PBEsol": -12.9}, {"member": "Co", "RPBE": -15.1, "r²SCAN": -14.8, "PBEsol": -16.2}, {"member": "fcc Co", "RPBE": -18.9, "r²SCAN": -17.9, "PBEsol": -20.5}, {"member": "Ni", "RPBE": -17.5, "r²SCAN": -18.4, "PBEsol": -18.8}, {"member": "Cu", "r²SCAN": -14.2, "r²SCAN+rVV10": -14.5, "PBEsol": -14.6, "RPBE": -13.4}, {"member": "Zr", "r²SCAN": -22.7, "r²SCAN+rVV10": -22.7, "PBEsol": -20.7, "RPBE": -21.8}, {"member": "Nb", "r²SCAN": -16.8, "r²SCAN+rVV10": -16.9, "PBEsol": -17.3, "RPBE": -16.6}, {"member": "Mo", "r²SCAN": -16.6, "r²SCAN+rVV10": -16.7, "PBEsol": -16.8, "RPBE": -16.1}, {"member": "Ru", "r²SCAN": -17.2, "r²SCAN+rVV10": -17.4, "PBEsol": -18.2, "RPBE": -16.8}, {"member": "Rh", "r²SCAN": -18.4, "r²SCAN+rVV10": -18.8, "PBEsol": -20.1, "RPBE": -18.0}, {"member": "Pd", "note": "Its own record lists a doubt.", "r²SCAN": -15.5, "r²SCAN+rVV10": -15.7, "PBEsol": -16.5, "RPBE": -14.9}, {"member": "Ag", "r²SCAN": -11.8, "r²SCAN+rVV10": -11.9, "PBEsol": -12.0, "RPBE": -11.4}, {"member": "Hf", "r²SCAN": -27.3, "r²SCAN+rVV10": -27.3, "PBEsol": -25.7, "RPBE": -26.0}, {"member": "Ta", "r²SCAN": -18.1, "r²SCAN+rVV10": -18.2, "PBEsol": -18.2, "RPBE": -17.6}, {"member": "β-Ta", "r²SCAN": -13.6, "r²SCAN+rVV10": -13.7, "PBEsol": -13.5, "RPBE": -12.9}, {"member": "W", "r²SCAN": -18.6, "r²SCAN+rVV10": -18.8, "PBEsol": -17.9, "RPBE": -17.5}, {"member": "β-W", "r²SCAN": -12.6, "r²SCAN+rVV10": -12.7, "PBEsol": -12.6, "RPBE": -12.3}, {"member": "Re", "r²SCAN": -24.1, "r²SCAN+rVV10": -24.5, "PBEsol": -25.2, "RPBE": -23.6}, {"member": "Os", "r²SCAN": -16.8, "r²SCAN+rVV10": -16.9, "PBEsol": -17.9, "RPBE": -16.5}, {"member": "Ir", "r²SCAN": -17.8, "r²SCAN+rVV10": -18.0, "PBEsol": -18.9, "RPBE": -17.4}, {"member": "Pt", "note": "Its own record lists a doubt.", "r²SCAN": -14.8, "r²SCAN+rVV10": -14.8, "PBEsol": -14.2, "RPBE": -13.9}, {"member": "Au", "r²SCAN": -10.4, "r²SCAN+rVV10": -10.4, "PBEsol": -10.5, "RPBE": -10.1}], "agreement": {"margin": 0.3, "all methods": {"on_each_member's_sign": {"agree": 24, "disagree": 0}, "on_each_pair's_order": {"agree": 238, "disagree": 8, "too_close_to_tell": 30}}, "PBEsol against r²SCAN": {"on_each_member's_sign": {"agree": 24, "disagree": 0}, "on_each_pair's_order": {"agree": 240, "disagree": 8, "too_close_to_tell": 28}, "mean_difference": -0.204, "mean_absolute_difference_as_percent_of_the_mean_size": 5.2, "mean_absolute_difference_in_changes_between_members_as_percent_of_their_mean_size": 29.9}, "RPBE against r²SCAN": {"on_each_member's_sign": {"agree": 24, "disagree": 0}, "on_each_pair's_order": {"agree": 251, "disagree": 3, "too_close_to_tell": 22}, "mean_difference": 0.496, "mean_absolute_difference_as_percent_of_the_mean_size": 3.6, "mean_absolute_difference_in_changes_between_members_as_percent_of_their_mean_size": 12.3}, "r²SCAN+rVV10 against r²SCAN": {"on_each_member's_sign": {"agree": 20, "disagree": 0}, "on_each_pair's_order": {"agree": 182, "disagree": 0, "too_close_to_tell": 8}, "mean_difference": -0.135, "mean_absolute_difference_as_percent_of_the_mean_size": 0.8, "mean_absolute_difference_in_changes_between_members_as_percent_of_their_mean_size": 2.8}}}]}